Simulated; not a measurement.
{"formula": "Ra3PuSe7", "space_group": "Imm2", "property": "effective masses", "method": {"name": "r²SCAN+rVV10 without spin–orbit coupling or phonons, as the bare bands' conductivity masses, averaged over each edge's carriers at 300 K", "program": "The DFT code and BoltzTraP2 26.3.1", "known_error": "We have no test on magnets or on bands as narrow as its electrons', whose masses depend strongly on the functional, and whose real carriers often hop as small polarons."}, "notes": ["A carrier's mass is the harmonic mean over directions.", "The distance to the next band is the least at one k-point, among the states within 0.1 eV of the edge.", "The masses are averaged over magnetic domains.", "The moments are held in their order, which a real crystal may have lost at 300 K. Another order, even of nearly the same energy, can halve or double a heavy mass.", "Values are capped at 50 mₑ. A heavier mass is only rough, and the interpolation's noise can make it far too light.", "In reality an actinide's 5f bands are much changed by spin–orbit coupling and by correlation, which are left out, so the figures for any edge that is made of them are only a rough guide.", "The remaining notes are on the crystal's structure and ground state.", "Nearly all the compounds of Ra from which the hull is built are copies of like elements' compounds, so a missing competing phase is likelier than usual.", "A partly filled 5f shell has several states in r²SCAN, and a calculation can end in one that is up to 0.1 eV per atom above the lowest, with another gap and another ranking of the magnetic orders.", "r²SCAN puts the filled 5f levels of plutonium too high and the empty ones too low, so the real gap may be much wider than r²SCAN's.", "r²SCAN+rVV10 can choose the wrong magnetic order, or give one to a crystal that really has none."], "caution": "Some of these results are doubtful; see the notes after them.", "values": {"electron_mass_mₑ": "over 50", "electron_masses_by_direction_mₑ": {"along c": "over 50", "along a": "over 50", "along b": "over 50"}, "electron_density_of_states_mass_mₑ": 16, "effective_density_of_conduction_states_at_300_K_per_cm3": 1.6e+21, "distance_to_the_next_conduction_band_of_its_spin_eV": 0.07, "hole_mass_mₑ": 1.8, "hole_masses_by_direction_mₑ": {"along a": 1.3, "along b": 1.4, "along c": 5.8}, "hole_density_of_states_mass_mₑ": 1.9, "effective_density_of_valence_states_at_300_K_per_cm3": 6.7e+19, "distance_to_the_next_valence_band_of_its_spin_eV": 0.05}, "structure": {"cell": {"a": 5.853, "b": 12.646, "c": 9.622}, "sites": [["Ra", "2a", 0, 0, 0], ["Ra", "4d", 0, 0.2582, 0.2929], ["Pu", "2b", 0, 0.5, 0.9131], ["Se", "2a", 0, 0, 0.3626], ["Se", "4c", 0.2969, 0, 0.6928], ["Se", "4d", 0, 0.2718, 0.948], ["Se", "4d", 0, 0.4058, 0.6264]], "relaxed_in": "r²SCAN+rVV10", "starting_structure": "a guess, made by putting other elements into another crystal's structure, with its cell estimated from like compounds, by learned potentials and a fit to DFT's volumes"}, "ground_state": {"method": "r²SCAN+rVV10", "program": "dft", "energy_above_hull_meV_per_atom": 23, "magnetic_order": "antiferromagnetic"}, "notes_on_the_results": {"notes": ["Electrons: 62 mₑ along c, 63 along a and 94 along b, with a harmonic mean of 70. Their density-of-states mass, with all bands and valleys, is 16.1 mₑ. At the edge's own wavevector, the next band of its spin lies 0.15 eV higher. Among the states within 0.1 eV of the edge, that vertical distance falls to about 0.07 eV.", "HSE06 puts a band edge in another valley, so the masses may differ from these.", "The gap of these bands, 0.70 eV, is well under HSE06's, 1.26, so their edges may be other states than the real ones, or have other shapes.", "The magnetic cell is twice as large as the crystal's primitive cell. That folds the bands, so the next band can be the same one, brought from another wavevector.", "The remaining notes are on the crystal's structure and ground state.", "The ground state's moments on plutonium are the spins alone, without the orbital moments that spin–orbit coupling brings. The real moments on plutonium, and their order, may be quite different, or they may vanish.", "In its magnetic order, a distortion strains the crystal by up to 0.6% and shifts atoms by up to 0.07 Å, which is averaged out in the structure that is given.", "The ground state's band edges weren't searched for again with spin–orbit coupling, so its gap with that may be too wide."]}, "run_times": {"this_property": ["r²SCAN+rVV10 single point with band energies, 6 runs (22 atoms, 72 k-points, spin-polarised): from 3.4 min (bands at 1 k-point) to 28 min (bands at 320 k-points) on 16 vCPUs (Intel Xeon), summing to 99 min.", "BoltzTraP2, band interpolation and Boltzmann transport (22 atoms, 24 bands, 312 irreducible k-points): 6 s on 4 vCPUs (AMD EPYC).", "Together these used 26 vCPU-hours."]}}